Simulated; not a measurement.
{"film": "amorphous In–Zn oxide (In:Zn = 2:1)", "defect": "one Cl in place of an O", "series": "Cl atoms in place of O in amorphous In–Zn oxide (In:Zn = 2:1), from site to site", "method": "Plane-wave PAW DFT in our DFT code, at the one k-point (¼, ¼, ¼) and at the film's own fixed lattice. r²SCAN found the structures, with the middle of a smooth cutoff at 330 eV in the searches and then at 540 eV. HSE06, DD-PBE0 and HISS are single points at those structures, at 510 eV. DD-PBE0 has 1/ε∞ = 0.246 of exact exchange, by the film's calculated ε∞, and HISS is a double range-separated hybrid. An even number of electrons was relaxed without spin, and then tested for a lower magnetic state in r²SCAN, but not in the hybrids. \"HSE06, relaxed\" is no single point, but has each structure converged again in HSE06. At each charge DFT relaxed starting structures about the site. Where a first round of those gave a form of the wanted sort, with an even number of electrons, a learned potential proposed more. The lowest form of that sort was taken, which needn't be the lowest in the cell. Where hops were searched, it then settled, step by step, into any lower minimum that it reaches with its charge kept, either over less than 0.2 eV or, if that minimum is no hop away, by a way no higher than its lowest hop. The film wasn't annealed about it. At +1 it's the ion Cl⁻ at the chosen O's site, or within 2.5 Å of it. At −1, r²SCAN searched for a form that traps two further electrons on metals, of which one lies within 4.2 Å of that site or of the ion. Where there is none, or the level (+1/−1) lies over the conduction edge, it's a shallow donor as far as this search shows, and any such trap is at most metastable. Its starts had the ion at or beside its site, so that form and level are for an ion that has had no time to diffuse away. Parting into a neutral vacancy and a distant ion is often lower, and is estimated apart, where both were calculated. That adds the vacancy's formation energy to that of the added ion that is its cell's lowest in r²SCAN, with no interaction or barrier. Charge 0 wasn't searched, since all three traps of one electron that we tested gave it to the band in a larger cell. A hop moves the defect by over 1.5 Å, or changes which anions are bonded to each other. It keeps its charge all the way, and in r²SCAN has a barrier back of at least 0.15 eV. Ways on which the charge leaves for a band weren't aimed at, and don't count. A move of under 2.5 Å counts only if the ion both loses a metal and gains one. Changing places with an O was hardly searched. A hop may only cross the void that it's in, and leaving that can take several times as much, so the lowest doesn't show how mobile it is. Its hops were aimed at places between the film's atoms. Most leave its own site vacant, though an O may move in. Those by way of a second vacancy, which may be far lower, weren't searched. A hop's barrier is r²SCAN's highest saddle over the start, with no zero-point energy or correction for images. Where it has several, those within 0.1 eV of that one were tested too, and some lower ones, as where its prefactor is large. Its rate adds the waiting time over any of them that lengthens the wait by a quarter or more in some method. An untested one may still be the slowest. A rate is along that one way, and counts no time in any minimum but the start. A hop's end may fall further. A single hop may be undone, so these aren't the activation energies of diffusion. Climbing-image nudged elastic bands (NEBs) ran towards the likeliest neighbouring minima. A saddle was sought at each hump, and any that converged was relaxed down both sides, until saddles, or NEBs with no hump, joined the two ends, or a few rounds had run. The lowest hops found are given, with each sort of end in turn. Rates are from harmonic transition-state theory with quantum modes and no thermal expansion, times Skodje and Truhlar's tunnelling factor for a parabolic barrier. A prefactor is one saddle's rate divided by exp(−barrier/kT), so it includes the zero-point energy, which the barrier leaves out. Every method's rate has r²SCAN's prefactor, in which any other mode within 15 cm⁻¹ of zero counts as 15. The modes are the whole cell's, at the lower cutoff. Structures and charges are r²SCAN's. A way that was still unjoined after a few rounds of NEBs was dropped, unless those put it under every joined hop, in which case more were run. In, Ga and Zn count as bonded to O, F or N within 2.65, 2.35 and 2.5 Å, and to Cl within 0.35 more. Two anions are bonded within 2.1 Å, or 2.3 with Cl. A metal's count of O leaves out an added O₂. Its bond to O is broken or made if it passes that length by 0.15 Å on both sides.", "film's_making": "The film is modelled by 8 cubic, periodic and stoichiometric cells of 168 atoms, with no surface and no hydrogen of their own. A learned potential cooled each from a melt, at 30 K/ps from 1,900 to 700 K, at no pressure. Most compositions were cooled more slowly, but those like this one then tend to crystallise. r²SCAN relaxed the cells to zero pressure, though a cube keeps a shear stress of about 1 GPa, and aged them: it put a vacancy (neutral, and +2) or a proton at each O, or a hydride beside each metal atom, relaxed, undid that and relaxed again, and kept any form that was over 0.04 eV lower with no O–O or metal–metal bond. A wider search can still find lower ones. A sputtered or ALD film isn't made so, and its structure may differ.", "known_errors": "At 14 sites of seven such defects in two compositions, r²SCAN's search was repeated with about twice the starts and paths. Two, of F and Cl in an O's place, found lower starts and hadn't ended. Of the others' 14 lowest barriers, eight stayed within 0.05 eV, and six fell, by 3 to 23%, so a lower hop is often missed. Converged again in cells four times as large, in r²SCAN at the lower cutoff, 13 barriers moved by 0.06 eV (root mean square; 4% of their mean), and one of them by about 20%. Another, which moves 26 atoms, didn't converge there. At the same structures, 94 r²SCAN barriers, none of them O₂'s, differed in VASP by 0.05 eV (root mean square; 4% of their mean), and the oxide ion's by 9%. Against the RPA at the same structures, 131 barriers of F, Cl, N₂ and the oxide ion differed by 8% in r²SCAN, 4% in HSE06, 5% in DD-PBE0 and 14% in HISS (root mean squares, over their mean of 1.3 eV). These defects' prefactors weren't tested, and nor was the harmonic approximation.", "lab_check": "We know of no measured barrier or rate that is surely this defect's, so these values are unchecked.", "cell": {"atoms": "In48 Zn24 O96", "side_Å": 13.03, "film's_density_g/cm³": 6.48}, "site": "cell 3, site 109 (In4), an O that was chosen at random, apart from its cell's others", "charges": [{"charge": "+1", "start": {"it_is": "a chloride ion", "its_anions": [{"atom": "Cl", "its_metals_(and_how_many_O_each_has)": "In at 2.54 Å (5 O), In at 2.69 Å (5 O)", "Bader_charge_e": -0.7}]}, "search": "18 relaxations at neighbouring places, 13 NEBs and 5 saddles, some of which may be the same", "hops": [{"hop": "Cl moves to another place", "its_move_Å": 3.05, "its_metals": {"kept": "In", "lost": "In", "gained": "In2"}, "from_its_site_at_the_start_and_the_end_Å": [1.7, 3.7], "an_O_ends_within_1_Å_of_where_it_was": false, "saddles_on_the_way": 2, "film's_change": {"furthest_move": "Cl by 3.05 Å", "move_over_0.5_Å": "1 Cl, 5 O, 2 In and 2 Zn", "bonds_broken": "3 In–O and 2 Zn–O", "bonds_made": "4 In–O and 2 Zn–O"}, "saddle": {"its_unstable_mode_moves_most": "Cl", "its_anions": [{"atom": "Cl", "its_metals_(and_how_many_O_each_has)": "In at 2.46 Å (5 O), In at 2.73 Å (5 O)", "Bader_charge_e": -0.65}], "atoms_within_3.5_Å_of_the_moving_Cl_xyz": "Cl 0.00 0.00 0.00; In 2.34 -0.75 0.24; O -1.08 0.88 -2.14; In 0.12 0.68 2.64; O -1.47 -0.81 2.21; O 2.15 0.91 1.69; In -2.83 0.50 -1.06; In 1.95 2.45 0.05; O 2.68 0.97 -1.32; Zn 0.07 -2.24 2.22; O 1.57 -2.60 1.06", "imaginary_wavenumber_cm⁻¹": 95}, "end": {"it_is": "a chloride ion", "its_anions": [{"atom": "Cl", "its_metals_(and_how_many_O_each_has)": "In at 2.48 Å (5 O), In at 2.69 Å (5 O), In at 2.86 Å (5 O)", "Bader_charge_e": -0.61}]}, "end_over_the_start_eV": {"r²SCAN": 1.95, "HSE06": 1.95, "DD-PBE0": 1.96, "HISS": 2.1, "HSE06, relaxed": 1.95}, "barrier_eV": {"r²SCAN": 2.85, "HSE06": 2.98, "DD-PBE0": 2.98, "HISS": 3.33, "HSE06, relaxed": 2.95}, "barrier's_range_across_methods": {"eV": 0.48, "percent_of_their_mean": 16}, "zero-point_change_eV": -0.08, "rates": {"100 °C": {"prefactor_THz": 1300.0, "log10_of_the_rate_per_second": {"r²SCAN": -23.4, "HSE06": -25.1, "DD-PBE0": -25.1, "HISS": -29.9, "HSE06, relaxed": -24.7}, "range_in_decades": 6.5}, "250 °C": {"prefactor_THz": 980.0, "log10_of_the_rate_per_second": {"r²SCAN": -12.5, "HSE06": -13.7, "DD-PBE0": -13.7, "HISS": -17.1, "HSE06, relaxed": -13.4}, "range_in_decades": 4.6}, "400 °C": {"prefactor_THz": 870.0, "log10_of_the_rate_per_second": {"r²SCAN": -6.4, "HSE06": -7.3, "DD-PBE0": -7.4, "HISS": -10.0, "HSE06, relaxed": -7.1}, "range_in_decades": 3.6}}}], "barriers_of_the_other_hops_that_were_found,_in_r²SCAN_at_the_lower_cutoff_eV": [3.58]}], "note_on_the_runs": "A run of rough relaxations has up to four, with the time of all and the steps of the longest.", "run_times": ["rough r²SCAN relaxations of a search, in our DFT code, 5 runs (168 atoms): 378 to 2,319 s each on 4 vCPUs (AMD EPYC, Intel Xeon).", "rough r²SCAN bands, with their saddles and descents, in our DFT code, 13 runs (168 atoms): 218 to 3,433 s each on 4 vCPUs (AMD EPYC, Intel Xeon).", "r²SCAN saddle search and single point, in our DFT code (168 atoms): 616 s on 8 vCPUs (Intel Xeon).", "single points in HSE06, DD-PBE0, HISS, with the search for lower states, in our DFT code, 2 runs (168 atoms): 39 to 65 s each on one H100.", "HSE06 saddle search and single point, in our DFT code (168 atoms): 43 s on one H100.", "r²SCAN relaxation and single point, in our DFT code (168 atoms): 489 s on 8 vCPUs (Intel Xeon).", "HSE06 relaxation and single point, in our DFT code (168 atoms): 36 s on one H100.", "the whole cell's rough r²SCAN force constants, by finite differences, in our DFT code, 2 runs (168 atoms): 189 to 200 s each on one H100."]}